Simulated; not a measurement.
{"formula": "FrCdAuS2", "space_group": "Cmme", "property": "Bader charges", "method": {"name": "r²SCAN+rVV10, with Bader's analysis of the density", "program": "our DFT code", "known_error": "In our tests on over 100 crystals, our DFT code's and VASP's mean charges of an element differed by 0.01 e in the median, and by about 0.3 e at most, in perchlorates, where our DFT code's match a calculation with all the electrons."}, "notes": ["A Bader charge is not an oxidation state: in a salt it's usually smaller, and in an alloy it also counts how the atoms share the space.", "Our own script averages the atoms' charges, and gives any maximum of the density on a bond between two like atoms of a non-metal or metalloid to those atoms.", "The values leave out spin–orbit coupling.", "The remaining notes are on the crystal's structure and ground state.", "Nearly all the compounds of Fr from which the hull is built are copies of like elements' compounds, so a missing competing phase is likelier than usual.", "The gap in r²SCAN+rVV10 is typically 20 to 30% too narrow, by our tests."], "values": {"mean_charges_e": {"Fr": 0.83, "Cd": 0.88, "Au": 0.01, "S": -0.86}, "mean_basin_volumes_Å3": {"Fr": 40.2, "Cd": 18.4, "Au": 26.3, "S": 28.3}}, "structure": {"cell": {"a": 6.554, "b": 14.042, "c": 6.149}, "sites": [["Fr", "4g", 0, 0.25, 0.271], ["Cd", "4a", 0.25, 0, 0], ["Au", "4d", 0, 0, 0.5], ["S", "8m", 0, 0.1076, 0.7869]], "relaxed_in": "r²SCAN+rVV10", "starting_structure": "a guess, made by putting other elements into another crystal's structure, with its cell estimated from like compounds, by learned potentials and a fit to DFT's volumes"}, "ground_state": {"method": "r²SCAN+rVV10", "program": "our DFT code", "energy_above_hull_meV_per_atom": 0, "magnetic_order": "none"}, "run_times": {"this_property": ["Our DFT code, r²SCAN+rVV10 single point with Bader charges (10 atoms, 144 k-points): 45 s on 4 vCPUs (Intel Xeon)."]}}